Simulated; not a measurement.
{"property": "how strain changes a point defect's energies", "host": "germanium", "formula": "Ge", "defect": "Mn on a site of Ge", "symbol": "Mn_Ge", "method": "Plane-wave PAW DFT, in a supercell of 256 sites with one k-point away from Γ, Gaussian smearing of 0.01 eV and no symmetry, at 0 K and without vibrations, dispersion or spin–orbit coupling. Each charge starts from its own lowest site, structure and spin, which a search of many sites, rebonded shapes and random moves had found in r²SCAN and HSE06, without strain. HSE06 relaxed the atoms to 0.005 eV/Å without strain, and to 0.01 at each strain of the series. DD-r²SCAN and r²SCAN each moved the atoms again, without strain. Each method has its own lattice and elastic constants, and its cutoff's middle is 390 eV in HSE06, 570 eV in DD-r²SCAN and 570 eV in r²SCAN. DD-r²SCAN is a dielectric-dependent global hybrid on r²SCAN, whose 5.8% of exact exchange is the inverse of r²SCAN's optical permittivity. Each relaxed cell was searched for lower electronic states, with an open shell's net spin held. A strained one starts from the unstrained structure and magnetic order, so another form may come lower under strain. Dipoles come from the stress less the perfect supercell's, averaged over the defect's own symmetry. Charged formation energies have Kumagai and Oba's correction, with r²SCAN's static permittivity and its slope in the strain. Their dipoles take the band edge's own slope, in place of the program's estimated offset.", "known_error": "Against measurements, and as a share of their mean size, HSE06 missed the volumes of 12 dopants in Si, Ge, GaAs and diamond by 20% on average, the pressure shifts of 16 levels in Si, Ge, GaAs and InP by 19%, and the traceless dipoles of 6 defects in Si and diamond by 26%, with every clear sign right. Most of those levels' shifts are largely the band's own. No other host was checked, and so no oxide or nitride.", "definitions": "Strain and stress are positive in tension. The conventional cell's a lies along x and its b in the plane of x and y, and tensors are listed as xx, yy, zz, yz, xz and xy. The elastic dipole is minus the formation energy's slope in the strain, with the atoms' chemical potentials fixed. The relaxation volume is that energy's slope in the pressure, where 1 Å³ is 6.24 meV/GPa. It's the crystal's change of volume at a fixed number of sites. An atom's listed neighbours are only its nearest, and may leave out bonds that are over about a tenth longer. A charged defect's values depend on where its electrons go, and have the Fermi level tied to the valence band's top unless they name the conduction band. Where a strain splits either edge, dipoles and slopes take its mean, while the series takes the highest valence state and the lowest conduction one. Germanium's gap and conduction edge are taken at L, as in the real crystal, though a method can put Γ lower. Under biaxial strain the crystal is a film on the named plane with a free face, and under uniaxial stress a bar along the named direction with free sides, both by linear elasticity. Planes or directions that are alike in HSE06 are listed apart where another method tells them apart. They may be alike only by chance. Otherwise that method's state has less symmetry, or a slight distortion was averaged away in HSE06, and then which of them is singled out is arbitrary. Slopes are for the printed orientation under each equivalent plane or direction. The series takes at each sign the one that lowers the energy most, as if the defect could turn. Each charge is oriented and turned by itself, so the difference of two charges' printed slopes needn't be a level's.", "notes": ["In this host relaxation volumes, and the slopes that follow from them, depend on the supercell's size. In r²SCAN a larger supercell changed 9 of 13 tested states' relaxation volumes in this host by 12 to 36%.", "In DD-r²SCAN and r²SCAN the dipole of the charge 0 has other axes than in HSE06, so that state has turned or taken another distortion.", "At a biaxial strain of -1% in HSE06, the charge 0 may have changed its form, as its energy is 26 meV lower than the stresses account for.", "In DD-r²SCAN and r²SCAN the dipole of the charge -1 has other axes than in HSE06, so that state has turned or taken another distortion.", "At a biaxial strain of -1% in HSE06, the charge -1 may have changed its form, as its energy is 20 meV lower than the stresses account for.", "At a biaxial strain of +1% in HSE06, the charge -1 may have changed its form, as its energy is 26 meV lower than the stresses account for.", "At a uniaxial strain of -1% in HSE06, the charge -1 may have changed its form, as its energy is 18 meV lower than the stresses account for."], "host_crystal": {"space_group": "Fd-3m", "a_b_c_Å": {"DD-r²SCAN": [5.667, 5.667, 5.667], "r²SCAN": [5.676, 5.676, 5.676]}, "volume_per_atom_Å3": {"DD-r²SCAN": 22.75, "r²SCAN": 22.86}, "bulk_modulus_GPa": {"DD-r²SCAN": 74, "r²SCAN": 72}, "band_gap_eV": {"DD-r²SCAN": 0.67, "r²SCAN": 0.43}, "gap_under_pressure_meV_per_GPa": {"DD-r²SCAN": 48.4, "r²SCAN": 46.5}}, "states": [{"charge": 0, "net_spin_μB": 3, "elastic_dipole_eV": {"DD-r²SCAN": [-0.5, -0.5, 5.9, 0.0, 0.0, 0.0], "r²SCAN": [-0.9, -0.9, 5.3, 0.0, 0.0, 0.0]}, "relaxation_volume_Å3": {"DD-r²SCAN": 3.6, "r²SCAN": 2.5}}, {"charge": -1, "net_spin_μB": 4, "elastic_dipole_eV": {"DD-r²SCAN": [4.2, 4.2, -2.0, 0.0, 0.0, 0.0], "r²SCAN": [3.7, 3.7, -2.3, 0.0, 0.0, 0.0]}, "relaxation_volume_Å3": {"DD-r²SCAN": 4.7, "r²SCAN": 3.7}, "relaxation_volume_with_the_Fermi_level_at_the_conduction_band_Å3": {"DD-r²SCAN": -3.1, "r²SCAN": -3.7}}, {"charge": -2, "net_spin_μB": 5, "elastic_dipole_eV": {"DD-r²SCAN": [3.6, 3.6, 3.6, 0.0, 0.0, 0.0], "r²SCAN": [3.1, 3.1, 3.1, 0.0, 0.0, 0.0]}, "relaxation_volume_Å3": {"DD-r²SCAN": 7.8, "r²SCAN": 6.9}, "relaxation_volume_with_the_Fermi_level_at_the_conduction_band_Å3": {"DD-r²SCAN": -7.7, "r²SCAN": -8.0}}], "levels": [{"transition": "(0/-1)", "above_the_valence_band_eV": {"DD-r²SCAN": 0.18, "r²SCAN": 0.12}, "growth_of_its_distance_from_the_valence_band_meV_per_GPa": {"DD-r²SCAN": 7, "r²SCAN": 7}, "growth_of_its_distance_from_the_conduction_band_meV_per_GPa": {"DD-r²SCAN": 42, "r²SCAN": 39}}, {"transition": "(-1/-2)", "above_the_valence_band_eV": {"DD-r²SCAN": 0.39, "r²SCAN": 0.33}, "growth_of_its_distance_from_the_valence_band_meV_per_GPa": {"DD-r²SCAN": 19, "r²SCAN": 20}, "growth_of_its_distance_from_the_conduction_band_meV_per_GPa": {"DD-r²SCAN": 29, "r²SCAN": 27}}], "agreement_of_the_methods": "Each of the defect's volumes and slopes has 3 methods. Of the 25 that aren't close to zero, they differ on the sign of 7 (the biaxial slope for the charge 0 on (0 0 1), the uniaxial slope for the charge 0 on [1 1 0], the uniaxial slope for the charge 0 on [1 -1 0] and the uniaxial slope for the charge 0 on [0 1 1], among others), and their range is a median 55% of the largest size. They agree on the order of the charges' volumes.", "run_times": ["HSE06 relaxation and search for lower states of the perfect supercell, in the DFT code (256 atoms): 84 s on one H200.", "HSE06 relaxation and search for lower states, in the DFT code, 5 runs (256 atoms): 97 to 296 s each on one H200.", "HSE06 relaxations and searches for lower states under strain of the perfect supercell, in the DFT code, 7 runs (256 atoms): 146 to 285 s each on one H200.", "HSE06 relaxations and searches for lower states under strain, in the DFT code, 3 runs (256 atoms): 660 to 823 s each on one H200.", "DD-r²SCAN relaxation and search for lower states of the perfect supercell, in the DFT code (256 atoms): 132 s on one H200.", "DD-r²SCAN relaxation and search for lower states, in the DFT code, 3 runs (256 atoms): 161 to 332 s each on one H200.", "r²SCAN relaxation and search for lower states of the perfect supercell, in the DFT code (256 atoms): 295 s on 32 vCPUs (AMD EPYC).", "r²SCAN relaxation and search for lower states, in the DFT code, 3 runs (256 atoms): 677 to 3,532 s each on 32 vCPUs (AMD EPYC, Intel Xeon)."]}